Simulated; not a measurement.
{"material": "Fm-3m LiI(100) on F-43m SiGe(110)", "family": "junctions of semiconductors and insulators", "design": {"substrate": "SiGe", "film": "LiI", "fit": 1}, "method": "One abrupt interface between two stoichiometric slabs in vacuum, at 0 K, with the film strained to the substrate. Indices are on the axes of each space group's standard setting. Each crystal was relaxed beforehand in r²SCAN+rVV10 in VASP. The learned potential PET-MAD ranked its faces and endings, and with D3 chose the arrangement, and but for magnetic metals and some other magnets set the film's thinning and inner displacements and each slab's far face, which DFT holds as they are. r²SCAN+rVV10 in our DFT code (PAW, 480 eV, dipole correction) relaxed up to 6 Å on each side of the interface, and the same atoms of each slab alone, for up to three pairs of endings. The values are those of the pair with the highest work of separation less the cost of its two cuts, which is the potential's less what the bare slabs gain in DFT. Band edges are those of the unstrained bulk crystals in HSE06, plus any spin–orbit shift from r²SCAN in VASP, lined up by the atoms' potentials in each slab's middle, and followed to the interface along any field there.", "check_against_measurements": {"summary": "The valence offsets were compared with published measurements on 103 pairs, whatever face was measured, and the conduction offsets on 40, many of them derived from measured gaps. They were 0.91 and 0.93 eV off (root mean square). Half of the valence offsets were within 0.38 eV, but 19 missed by over 1 eV, and the worst by 3.9 eV. Sorted afterwards, those with a face that is said to be made neutral by a partly filled plane, or with a warning of a field, did no better than predicting no change, and those with a gap of over 6 eV were about 1.2 eV off. The work and the dipole are unchecked. About a fifth of the library was added after this comparison: most of its magnets, ordered alloys and semimetals, every crystal of over 24 atoms, and those with Pr, Nd or a noble gas.", "properties": {"valence offset": {"bar": "missed, with a mean error in a change of 0.92 eV, against a bar of 0.35 and 1.76 for predicting no change", "least_change_taken_as_resolved": "0.95 eV"}, "conduction offset": {"bar": "missed, with a mean error in a change of 0.70 eV, against a bar of 0.35 and 1.42 for predicting no change", "least_change_taken_as_resolved": "0.95 eV"}}}, "known_limit": "Our DFT code often warns that a k-mesh, which is shifted off Γ, lacks the crystal's symmetry. For 107 bulk crystals with that warning, the HSE06 gaps were within 0.1 eV of VASP's. Its effect on the slabs is untested.", "warnings": ["Nothing tests how far the two crystals would react in time, or whether this interface could be grown. Other faces, endings or oxygen contents can give very different values."], "caution": "Some of these results are doubtful; see the notes after them.", "substrate": {"formula": "SiGe", "space_group": "F-43m", "lattice_lengths_A": [5.53, 5.53, 5.53], "face": "(110)", "cells_in_the_ending": 1, "outer_planes_before_relaxing": "SiGe, SiGe at 2.0 Å", "on_the_relaxed_bare_face": "each element's outermost atom lies at a depth of 0.0 Å for Ge and 0.8 Å for Si", "hse06_gap_eV": 1.01, "r2scan_rvv10_gap_without_spin_orbit_coupling_eV": 0.72, "spin_orbit_coupling_included": true, "bare_ionisation_energy_eV": 5.14, "bare_electron_affinity_eV": 4.13}, "film": {"formula": "LiI", "space_group": "Fm-3m", "lattice_lengths_A": [5.97, 5.97, 5.97], "face": "(100)", "cells_in_the_ending": 1, "outer_planes_before_relaxing": "LiI, LiI at 3.0 Å", "on_the_relaxed_bare_face": "each element's outermost atom lies at a depth of 0.0 Å for I and 0.3 Å for Li", "note": "The lattice lengths are the unstrained crystal's, and the bare levels the strained film's.", "hse06_gap_eV": 4.96, "r2scan_rvv10_gap_without_spin_orbit_coupling_eV": 4.96, "spin_orbit_coupling_included": true, "bare_ionisation_energy_eV": 6.13, "bare_electron_affinity_eV": 1.16}, "fit": "6 cells of LiI(100) on 5 of SiGe(110), with [01-3] along [1-11], in 108.1 Å² and 214 atoms; the film is strained by +3.6% and −2.4% in the plane and −0.1% along its normal", "values": {"valence_offset_eV": -2.05, "conduction_offset_eV": 1.91, "work_of_separation_J_per_m2": 0.32, "shortest_distance_across_A": 2.64, "interface_dipole_eV": -1.06, "alignment": "straddling (type I), with the lower conduction edge in SiGe and the higher valence edge in SiGe"}, "standard_errors": {}, "definitions": {"valence_offset_eV": "The film's valence edge less the substrate's.", "conduction_offset_eV": "The film's conduction edge less the substrate's.", "work_of_separation_J_per_m2": "The energy to part the interface into two relaxed slabs, with the film still strained.", "shortest_distance_across_A": "The shortest distance between an atom of the substrate and one of the film.", "interface_dipole_eV": "How far joining raises the film's levels against the substrate's, from where a common vacuum level puts them."}, "search": ["the learned potential PET-MAD, with D3's dispersion, relaxed 32 placings, and has a work of separation of 0.32 J/m² for this one", "SiGe ends, before relaxing and in one cell of its face, in SiGe, SiGe at 2.0 Å", "LiI ends, before relaxing and in one cell of its face, in LiI, LiI at 3.0 Å", "the far face of SiGe, away from the interface, is capped with hydrogen, which the count of atoms includes"], "other_endings": [], "bonding": "shortest distance across 2.64 Å (Li–Ge, the film's atom first); contacts within 1.17 times their covalent radii and 0.7 Å of both atoms' shortest: Li–Ge 2.8 per nm² at 2.64–2.69 Å, I–Si 0.9 per nm² at 2.66 Å, I–Ge 1.8 per nm² at 2.69–2.88 Å, Li–Si 1.8 per nm² at 2.77–2.78 Å", "structure": {"cell_A": [[-7.821, 5.53, 0.0], [-3.911, -11.061, 0.0], [0.0, 0.0, 57.6]], "symbols": "Ge Si Ge Si Ge Si Ge Si Ge Si Ge Si Ge Si Ge Si Ge Si Ge Si Ge Si Ge Si H H Ge Si Ge Si Ge Si Ge Si Ge Si Ge Si Ge Si Ge Si Ge Si Ge Si Ge Si Ge Si H H Ge Si Ge Si Ge Si Ge Si Ge Si Ge Si Ge Si Ge Si Ge Si Ge Si Ge Si Ge Si H H Ge Si Ge Si Ge Si Ge Si Ge Si Ge Si Ge Si Ge Si Ge Si Ge Si Ge Si Ge Si H H Ge Si Ge Si Ge Si Ge Si Ge Si Ge Si Ge Si Ge Si Ge Si Ge Si Ge Si Ge Si H H Li I Li I Li I Li I Li I Li I Li I Li I Li I Li I Li I Li I Li I Li I Li I Li I Li I Li I Li I Li I Li I Li I Li I Li I Li I Li I Li I Li I Li I Li I Li I Li I Li I Li I Li I Li I Li I Li I Li I Li I Li I Li I", "substrate_atoms": 130, "positions_from_the_learned_potential_A": [[-5.86, -2.78, 8.07], [-3.9, -4.13, 8.05], [-7.81, -5.53, 9.99], [-5.86, -1.38, 9.99], [-5.86, -2.76, 11.94], [-7.82, -4.15, 11.94], [-7.82, -5.53, 13.9], [-5.87, -1.38, 13.9], [-5.87, -2.77, 15.85], [-7.82, -4.15, 15.85], [-7.82, -0.0, 17.81], [-5.87, -1.38, 17.81], [-5.87, -2.77, 19.76], [-7.82, -4.15, 19.76], [-7.82, -5.53, 21.72], [-5.87, -1.38, 21.72], [-5.87, -2.77, 23.67], [-7.82, -4.15, 23.67], [-7.81, -5.52, 25.64], [-5.87, -1.41, 25.67], [-5.91, -2.8, 27.68], [-7.85, -4.26, 27.68], [-7.71, -5.46, 29.79], [-5.83, -1.16, 29.48], [-5.86, -1.89, 6.82], [-3.9, -5.01, 6.85], [-5.86, 2.75, 8.07], [-3.9, 1.4, 8.05], [-7.81, 0.0, 9.99], [-9.77, -6.91, 9.99], [-5.86, 2.77, 11.94], [-7.82, 1.38, 11.94], [-7.82, -0.0, 13.9], [-5.87, 4.15, 13.9], [-5.87, 2.77, 15.85], [-7.82, 1.38, 15.85], [-7.82, 5.53, 17.81], [-5.87, 4.15, 17.81], [-5.87, 2.77, 19.76], [-7.82, 1.38, 19.76], [-7.82, -0.0, 21.72], [-5.87, 4.15, 21.72], [-5.87, 2.77, 23.67], [-7.82, 1.38, 23.67], [-7.82, -0.0, 25.62], [-9.78, -6.9, 25.61], [-5.84, 2.78, 27.57], [-7.84, 1.47, 27.51], [-7.97, -0.05, 29.33], [-9.72, -6.54, 29.2], [-5.86, 3.64, 6.82], [-3.9, 0.52, 6.85], [-1.95, -2.78, 8.07], [-7.81, 1.4, 8.05], [-3.9, -5.53, 9.99], [-1.95, -1.38, 9.99], [-1.95, -2.76, 11.94], [-3.91, -4.15, 11.94], [-3.91, -5.53, 13.9], [-1.96, -1.38, 13.9], [-1.96, -2.77, 15.85], [-3.91, -4.15, 15.85], [-3.91, -0.0, 17.81], [-1.96, -1.38, 17.81], [-1.96, -2.77, 19.76], [-3.91, -4.15, 19.76], [-3.91, -5.53, 21.72], [-1.96, -1.38, 21.72], [-1.96, -2.77, 23.67], [-3.91, -4.15, 23.67], [-3.91, -5.51, 25.67], [-1.98, -1.38, 25.62], [-2.01, -2.74, 27.6], [-3.94, -4.16, 27.71], [-3.94, -5.89, 29.45], [-1.96, -0.99, 29.21], [-1.95, -1.89, 6.82], [-7.81, 0.52, 6.85], [-5.86, -8.31, 8.07], [-3.9, -9.66, 8.05], [-3.9, 0.0, 9.99], [-5.86, -6.91, 9.99], [-5.86, -8.29, 11.94], [-3.91, 1.38, 11.94], [-3.91, -0.0, 13.9], [-5.87, -6.91, 13.9], [-5.87, -8.3, 15.85], [-3.91, 1.38, 15.85], [-7.82, -5.53, 17.81], [-5.87, -6.91, 17.81], [-5.87, -8.3, 19.76], [-3.91, 1.38, 19.76], [-3.91, -0.0, 21.72], [-5.87, -6.91, 21.72], [-5.87, -8.3, 23.67], [-3.91, 1.38, 23.67], [-3.93, -0.0, 25.62], [-5.87, -6.92, 25.63], [-5.87, -8.28, 27.58], [-3.9, 1.36, 27.58], [-3.91, 0.27, 29.73], [-5.95, -7.22, 29.72], [-5.86, -7.42, 6.82], [-3.9, -10.54, 6.85], [-9.77, -2.78, 8.07], [-7.81, -4.13, 8.05], [-11.72, -5.53, 9.99], [-9.77, -1.38, 9.99], [-9.77, -2.76, 11.94], [-3.91, -9.68, 11.94], [0.0, 0.0, 13.9], [-9.78, -1.38, 13.9], [-9.78, -2.77, 15.85], [-3.91, -9.68, 15.85], [-3.91, -5.53, 17.81], [-9.78, -1.38, 17.81], [-9.78, -2.77, 19.76], [-3.91, -9.68, 19.76], [0.0, 0.0, 21.72], [-9.78, -1.38, 21.72], [-9.78, -2.77, 23.67], [-3.91, -9.68, 23.67], [-0.01, -0.0, 25.63], [-9.78, -1.39, 25.64], [-9.75, -2.78, 27.59], [-3.91, -9.69, 27.59], [-3.88, -10.87, 29.71], [-9.74, -1.66, 29.73], [-9.77, -1.89, 6.82], [-7.81, -5.01, 6.85], [-7.16, 4.92, 50.52], [-2.28, 0.31, 50.78], [-2.26, 0.32, 47.86], [-7.17, 4.92, 47.73], [-7.17, 4.92, 44.82], [-2.28, 0.31, 44.82], [-2.28, 0.31, 41.84], [-7.17, 4.92, 41.84], [-7.17, 4.92, 38.85], [-2.28, 0.31, 38.85], [-2.26, 0.46, 35.94], [-7.26, 4.83, 35.99], [-11.02, -5.92, 33.23], [-2.05, 0.21, 33.06], [-9.12, -0.61, 50.52], [-4.23, -5.22, 50.78], [-4.22, -5.21, 47.86], [-9.12, -0.61, 47.73], [-9.13, -0.61, 44.82], [-4.24, -5.22, 44.82], [-4.24, -5.22, 41.84], [-9.13, -0.61, 41.84], [-9.13, -0.61, 38.85], [-4.24, -5.22, 38.85], [-4.53, -5.15, 36.09], [-8.97, -0.48, 35.67], [-9.17, -0.64, 32.82], [-3.83, -4.99, 32.11], [-3.25, -2.45, 50.52], [-6.19, -1.53, 50.78], [-6.17, -1.52, 47.86], [-3.26, -2.45, 47.73], [-3.26, -2.45, 44.82], [-6.19, -1.53, 44.82], [-6.19, -1.53, 41.84], [-3.26, -2.45, 41.84], [-3.26, -2.45, 38.85], [-6.19, -1.53, 38.85], [-6.19, -1.53, 36.09], [-3.38, -2.57, 35.7], [-3.46, -2.24, 32.95], [-6.19, -2.02, 31.94], [-5.21, 1.24, 50.52], [-8.14, 2.16, 50.78], [-8.13, 2.16, 47.86], [-5.21, 1.24, 47.73], [-5.22, 1.24, 44.82], [-8.15, 2.16, 44.82], [-8.15, 2.16, 41.84], [-5.22, 1.24, 41.84], [-5.22, 1.24, 38.85], [-8.15, 2.16, 38.85], [-7.79, 2.05, 36.14], [-5.15, 1.14, 35.89], [-3.41, 2.15, 31.5], [-7.81, 1.61, 31.42], [-5.21, -7.98, 50.52], [-8.14, -7.06, 50.78], [-8.13, -7.06, 47.86], [-5.21, -7.98, 47.73], [-5.22, -7.98, 44.82], [-8.15, -7.06, 44.82], [-8.15, -7.06, 41.84], [-5.22, -7.98, 41.84], [-5.22, -7.98, 38.85], [-8.15, -7.06, 38.85], [-8.02, -7.13, 35.91], [-5.18, -7.9, 35.91], [-4.35, -8.89, 31.37], [-8.52, -7.11, 33.08], [-7.16, -4.29, 50.52], [-10.1, -3.38, 50.78], [-10.08, -3.37, 47.86], [-7.17, -4.29, 47.73], [-7.17, -4.29, 44.82], [-10.1, -3.37, 44.82], [-10.1, -3.37, 41.84], [-7.17, -4.29, 41.84], [-7.17, -4.29, 38.85], [-10.1, -3.37, 38.85], [-10.2, -3.31, 36.01], [-7.18, -4.24, 35.8], [-7.83, -4.54, 32.25], [-10.13, -3.32, 33.21]], "relaxed_positions_A": [[-5.86, -2.78, 8.07], [-3.9, -4.13, 8.05], [-7.81, -5.53, 9.99], [-5.86, -1.38, 9.99], [-5.86, -2.76, 11.94], [-7.82, -4.15, 11.94], [-7.82, -5.53, 13.9], [-5.87, -1.38, 13.9], [-5.87, -2.77, 15.85], [-7.82, -4.15, 15.85], [-7.82, 0.0, 17.81], [-5.87, -1.38, 17.81], [-5.87, -2.77, 19.76], [-7.82, -4.15, 19.76], [-7.82, -5.53, 21.72], [-5.87, -1.38, 21.72], [-5.87, -2.77, 23.67], [-7.82, -4.15, 23.67], [-7.81, -5.51, 25.64], [-5.87, -1.41, 25.67], [-5.92, -2.8, 27.67], [-7.86, -4.24, 27.67], [-7.72, -5.46, 29.79], [-5.83, -1.15, 29.44], [-5.86, -1.89, 6.82], [-3.9, -5.01, 6.85], [-5.86, 2.75, 8.07], [-3.9, 1.4, 8.05], [-7.81, 0.0, 9.99], [-9.77, -6.91, 9.99], [-5.86, 2.77, 11.94], [-7.82, 1.38, 11.94], [-7.82, 0.0, 13.9], [-5.87, 4.15, 13.9], [-5.87, 2.77, 15.85], [-7.82, 1.38, 15.85], [-7.82, 5.53, 17.81], [-5.87, 4.15, 17.81], [-5.87, 2.77, 19.76], [-7.82, 1.38, 19.76], [-7.82, 0.0, 21.72], [-5.87, 4.15, 21.72], [-5.87, 2.77, 23.67], [-7.82, 1.38, 23.67], [-7.83, -0.01, 25.61], [-9.77, -6.9, 25.61], [-5.84, 2.75, 27.59], [-7.85, 1.46, 27.5], [-7.96, -0.05, 29.31], [-9.72, -6.51, 29.12], [-5.86, 3.64, 6.82], [-3.9, 0.52, 6.85], [-1.95, -2.78, 8.07], [-7.81, 1.4, 8.05], [-3.9, -5.53, 9.99], [-1.95, -1.38, 9.99], [-1.95, -2.76, 11.94], [-3.91, -4.15, 11.94], [-3.91, -5.53, 13.9], [-1.96, -1.38, 13.9], [-1.96, -2.77, 15.85], [-3.91, -4.15, 15.85], [-3.91, 0.0, 17.81], [-1.96, -1.38, 17.81], [-1.96, -2.77, 19.76], [-3.91, -4.15, 19.76], [-3.91, -5.53, 21.72], [-1.96, -1.38, 21.72], [-1.96, -2.77, 23.67], [-3.91, -4.15, 23.67], [-3.91, -5.52, 25.66], [-1.97, -1.36, 25.61], [-2.0, -2.75, 27.6], [-3.95, -4.15, 27.68], [-3.94, -5.88, 29.38], [-1.95, -0.95, 29.13], [-1.95, -1.89, 6.82], [-7.81, 0.52, 6.85], [-5.86, -8.31, 8.07], [-3.9, -9.66, 8.05], [-3.9, 0.0, 9.99], [-5.86, -6.91, 9.99], [-5.86, -8.29, 11.94], [-3.91, 1.38, 11.94], [-3.91, 0.0, 13.9], [-5.87, -6.91, 13.9], [-5.87, -8.3, 15.85], [-3.91, 1.38, 15.85], [-7.82, -5.53, 17.81], [-5.87, -6.91, 17.81], [-5.87, -8.3, 19.76], [-3.91, 1.38, 19.76], [-3.91, 0.0, 21.72], [-5.87, -6.91, 21.72], [-5.87, -8.3, 23.67], [-3.91, 1.38, 23.67], [-3.93, 0.0, 25.62], [-5.87, -6.91, 25.62], [-5.86, -8.26, 27.58], [-3.88, 1.37, 27.57], [-3.9, 0.27, 29.75], [-5.95, -7.17, 29.71], [-5.86, -7.42, 6.82], [-3.9, -10.54, 6.85], [-9.77, -2.78, 8.07], [-7.81, -4.13, 8.05], [-11.72, -5.53, 9.99], [-9.77, -1.38, 9.99], [-9.77, -2.76, 11.94], [-3.91, -9.68, 11.94], [0.0, 0.0, 13.9], [-9.78, -1.38, 13.9], [-9.78, -2.77, 15.85], [-3.91, -9.68, 15.85], [-3.91, -5.53, 17.81], [-9.78, -1.38, 17.81], [-9.78, -2.77, 19.76], [-3.91, -9.68, 19.76], [0.0, 0.0, 21.72], [-9.78, -1.38, 21.72], [-9.78, -2.77, 23.67], [-3.91, -9.68, 23.67], [0.01, 0.01, 25.63], [-9.78, -1.39, 25.64], [-9.75, -2.76, 27.6], [-3.91, -9.65, 27.57], [-3.87, -10.83, 29.71], [-9.75, -1.61, 29.74], [-9.77, -1.89, 6.82], [-7.81, -5.01, 6.85], [-7.17, 4.88, 50.57], [-2.28, 0.27, 50.84], [-2.27, 0.28, 47.91], [-7.17, 4.88, 47.78], [-7.17, 4.88, 44.87], [-2.29, 0.27, 44.87], [-2.29, 0.27, 41.89], [-7.17, 4.88, 41.89], [-7.17, 4.88, 38.91], [-2.29, 0.27, 38.91], [-2.27, 0.35, 35.9], [-7.24, 4.79, 36.01], [-11.04, -5.98, 33.16], [-2.07, 0.08, 33.06], [-9.12, -0.65, 50.57], [-4.23, -5.26, 50.84], [-4.22, -5.25, 47.91], [-9.13, -0.65, 47.78], [-9.13, -0.65, 44.87], [-4.24, -5.26, 44.87], [-4.24, -5.26, 41.89], [-9.13, -0.65, 41.89], [-9.13, -0.65, 38.91], [-4.24, -5.26, 38.91], [-4.48, -5.22, 36.08], [-8.98, -0.5, 35.67], [-9.19, -0.78, 32.53], [-3.88, -4.99, 32.12], [-3.26, -2.49, 50.57], [-6.19, -1.57, 50.84], [-6.18, -1.57, 47.91], [-3.26, -2.49, 47.78], [-3.26, -2.49, 44.87], [-6.2, -1.57, 44.87], [-6.2, -1.57, 41.89], [-3.26, -2.49, 41.89], [-3.26, -2.49, 38.91], [-6.2, -1.57, 38.91], [-6.22, -1.55, 36.1], [-3.41, -2.6, 35.77], [-3.51, -2.29, 32.98], [-6.23, -1.99, 31.93], [-5.21, 1.2, 50.57], [-8.15, 2.11, 50.84], [-8.13, 2.12, 47.91], [-5.22, 1.2, 47.78], [-5.22, 1.2, 44.87], [-8.15, 2.12, 44.87], [-8.15, 2.12, 41.89], [-5.22, 1.2, 41.89], [-5.22, 1.2, 38.91], [-8.15, 2.12, 38.91], [-7.83, 2.02, 36.15], [-5.16, 1.12, 35.96], [-3.25, 2.14, 31.51], [-7.86, 1.67, 31.37], [-5.21, -8.02, 50.57], [-8.15, -7.1, 50.84], [-8.13, -7.1, 47.91], [-5.22, -8.02, 47.78], [-5.22, -8.02, 44.87], [-8.15, -7.1, 44.87], [-8.15, -7.1, 41.89], [-5.22, -8.02, 41.89], [-5.22, -8.02, 38.91], [-8.15, -7.1, 38.91], [-8.05, -7.15, 35.88], [-5.19, -7.95, 35.96], [-4.01, -8.55, 31.13], [-8.49, -7.16, 33.06], [-7.17, -4.33, 50.57], [-10.1, -3.42, 50.84], [-10.09, -3.41, 47.91], [-7.17, -4.33, 47.78], [-7.17, -4.34, 44.87], [-10.11, -3.41, 44.87], [-10.11, -3.41, 41.89], [-7.17, -4.34, 41.89], [-7.17, -4.34, 38.91], [-10.11, -3.41, 38.91], [-10.18, -3.33, 36.02], [-7.18, -4.28, 35.87], [-7.78, -4.56, 32.27], [-10.12, -3.38, 33.22]], "largest_force_eV_per_A": 0.064}, "notes_on_the_results": {"warnings": ["Alone, the slab of SiGe has states deep in its gap, as a face that isn't fully reconstructed does. Its bare levels, the dipole and the work may therefore be far from a real surface's, and so may the line-up where the crystals hardly bond.", "The joined cell has rearranged, moving an atom of Li in LiI by 2.6 Å, and another search could end elsewhere.", "The crystals have begun to react or mix, and the values include that. These atoms have lost at least half of their shortest bonds to their own crystal, and are bonded to the other: 1 Li of LiI (from I to Ge) and 1 I of LiI (from Li to Ge)."]}, "run_times": ["structure search with the learned potential PET-MAD and D3 (214 atoms): 327 s on 16 vCPUs (Intel Xeon).", "r²SCAN+rVV10 potentials and edges of a bulk crystal in our DFT code, 2 runs (2 atoms): 3 to 4 s each on 16 vCPUs (AMD EPYC).", "HSE06 band edges of a bulk crystal in our DFT code, 2 runs (2 atoms): 4 to 6 s each on 16 vCPUs (AMD EPYC).", "r²SCAN+rVV10 relaxation of a slab in our DFT code, 3 runs (84 to 214 atoms): 49 to 592 s each on 16 vCPUs (Intel Xeon).", "r²SCAN+rVV10 single point of a slab in our DFT code, 3 runs (84 to 214 atoms): 38 to 202 s each on 16 vCPUs (Intel Xeon)."]}